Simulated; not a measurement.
{"series": "Ta clusters on monolayer 1T-HfS₂", "what_changes": "the number of atoms", "about": "These values are gathered from the members' own records, and the series may have further members that aren't given here. A pair of members is compared in the methods that have both. The methods disagree on it if two put it in opposite orders, each by more than any stated margin, and it's otherwise too close to tell if one is within that margin. Signs are counted likewise. A percentage is null where the mean size is within the margin. Agreement between methods doesn't show that they're right.", "quantities": [{"quantity": "heaped less flat, for the whole cluster (positive if flat is lower), in eV", "methods_and_checks": ["Slab DFT in our DFT code, on the lowest flat and heaped clusters that a search with learned potentials and DFT found. Each semilocal method relaxed those, and any hybrid's or VASP's values are single points. A positive binding is a gain. One that breaks or much stretches a bond of the slab counts as reacted, and is used only where no other was found, or where most clusters react. A cluster is heaped if an atom sits on top of others, or stands over 1.2 Å above one and clearly further from the slab, so an upright one counts. Any other is called flat, and can be tilted, puckered or even three-dimensional. Either may be a saddle. This method missed our own marks against measurements. In r²SCAN+rVV10, dimers' binding on metals had a median error of 47% (0.09 eV; always guessing the measured median gives 34%), too strong in 6 of 14, with the right sign in 10 of 11 changes over 0.1 eV. Lone atoms' binding, nearly all on metals, had a median error of 26% (0.53 eV; always guessing the measured median gives 15%), too strong in 21 of 26, with the right sign in 48 of 62 changes over 0.1 eV. Whether the flat cluster of six is the lower gave the observed wetting in 50 of 59 pairs, and wrongly said 'wets' in 9 and 'does not wet' in 0, while guessing that metals alone are wetted gets 50. No nitride, silica or passivated face was among these. The search can miss a form's lowest cluster, and the slab, its mesh or a sheet's cell can be too small. A search of twice the effort from another seed, on 25 random pairs whose surface mostly stays intact, ended over 0.1 eV lower for 8 of 129 structures and as much higher for 1 (by at most 1.2 eV, or 11% of that one's binding against free atoms). It found 6 forms that the first hadn't, and missed 3. With a denser mesh (and a metal one layer thicker) or a wider sheet, the binding per atom of 12 clusters of four against free atoms moved by at most 0.09 eV (2%). Heaped less flat moved by at most 0.11 eV (10% of its mean size), but for one case whose new search missed the lowest heap, by 2.0 eV."], "members": [{"member": "2 atoms", "note": "A reacted structure lies 2.1 eV lower in r²SCAN+rVV10. Its own record lists doubts.", "r²SCAN+rVV10": 1.37, "PBEsol": 1.64, "rev-vdW-DF2": 1.25, "HSE06+D3(BJ)": 1.36}, {"member": "4 atoms", "note": "Its flat form's atoms differ in height by 1.7 Å, so that form isn't a level layer. A reacted structure lies 2.0 eV lower in r²SCAN+rVV10. Its own record lists doubts.", "r²SCAN+rVV10": -0.42, "PBEsol": -0.29, "rev-vdW-DF2": -0.53, "HSE06+D3(BJ)": -0.15}, {"member": "5 atoms", "note": "Its own record lists doubts.", "r²SCAN+rVV10": -1.04, "rev-vdW-DF2": -1.01}, {"member": "6 atoms", "note": "A reacted structure lies 1.8 eV lower in r²SCAN+rVV10. Its own record lists doubts.", "r²SCAN+rVV10": -1.89, "PBEsol": -1.65, "rev-vdW-DF2": -1.89, "HSE06+D3(BJ)": -1.69}], "agreement": {"margin": 0.05, "all methods": {"on_each_member's_sign": {"agree": 4, "disagree": 0}, "on_each_pair's_order": {"agree": 6, "disagree": 0}}, "rev-vdW-DF2 against r²SCAN+rVV10": {"on_each_member's_sign": {"agree": 4, "disagree": 0}, "on_each_pair's_order": {"agree": 6, "disagree": 0}, "mean_difference": -0.05, "mean_absolute_difference_as_percent_of_the_mean_size": 5.5, "mean_absolute_difference_in_changes_between_members_as_percent_of_their_mean_size": 5.4}, "PBEsol against r²SCAN+rVV10": {"on_each_member's_sign": {"agree": 3, "disagree": 0}, "on_each_pair's_order": {"agree": 3, "disagree": 0}, "mean_difference": 0.213, "mean_absolute_difference_as_percent_of_the_mean_size": 17.4, "mean_absolute_difference_in_changes_between_members_as_percent_of_their_mean_size": 4.3}, "HSE06+D3(BJ) against r²SCAN+rVV10": {"on_each_member's_sign": {"agree": 3, "disagree": 0}, "on_each_pair's_order": {"agree": 3, "disagree": 0}, "mean_difference": 0.153, "mean_absolute_difference_as_percent_of_the_mean_size": 13.0, "mean_absolute_difference_in_changes_between_members_as_percent_of_their_mean_size": 8.6}}}, {"quantity": "binding of the last atom, against a lone adatom, in eV", "methods_and_checks": ["Slab DFT in our DFT code, on the lowest flat and heaped clusters that a search with learned potentials and DFT found. Each semilocal method relaxed those, and any hybrid's or VASP's values are single points. A positive binding is a gain. One that breaks or much stretches a bond of the slab counts as reacted, and is used only where no other was found, or where most clusters react. A cluster is heaped if an atom sits on top of others, or stands over 1.2 Å above one and clearly further from the slab, so an upright one counts. Any other is called flat, and can be tilted, puckered or even three-dimensional. Either may be a saddle. This method missed our own marks against measurements. In r²SCAN+rVV10, dimers' binding on metals had a median error of 47% (0.09 eV; always guessing the measured median gives 34%), too strong in 6 of 14, with the right sign in 10 of 11 changes over 0.1 eV. Lone atoms' binding, nearly all on metals, had a median error of 26% (0.53 eV; always guessing the measured median gives 15%), too strong in 21 of 26, with the right sign in 48 of 62 changes over 0.1 eV. Whether the flat cluster of six is the lower gave the observed wetting in 50 of 59 pairs, and wrongly said 'wets' in 9 and 'does not wet' in 0, while guessing that metals alone are wetted gets 50. No nitride, silica or passivated face was among these. The search can miss a form's lowest cluster, and the slab, its mesh or a sheet's cell can be too small. A search of twice the effort from another seed, on 25 random pairs whose surface mostly stays intact, ended over 0.1 eV lower for 8 of 129 structures and as much higher for 1 (by at most 1.2 eV, or 11% of that one's binding against free atoms). It found 6 forms that the first hadn't, and missed 3. With a denser mesh (and a metal one layer thicker) or a wider sheet, the binding per atom of 12 clusters of four against free atoms moved by at most 0.09 eV (2%). Heaped less flat moved by at most 0.11 eV (10% of its mean size), but for one case whose new search missed the lowest heap, by 2.0 eV."], "members": [{"member": "2 atoms", "note": "A reacted structure lies 2.1 eV lower in r²SCAN+rVV10. Its own record lists doubts.", "r²SCAN+rVV10": -0.78, "PBEsol": -1.07, "rev-vdW-DF2": -0.84, "HSE06+D3(BJ)": -1.03}, {"member": "5 atoms", "note": "Its own record lists doubts.", "r²SCAN+rVV10": 1.52, "rev-vdW-DF2": 1.46}, {"member": "6 atoms", "note": "A reacted structure lies 1.8 eV lower in r²SCAN+rVV10. Its own record lists doubts.", "r²SCAN+rVV10": 1.6, "rev-vdW-DF2": 1.36}], "agreement": {"margin": 0.05, "all methods": {"on_each_member's_sign": {"agree": 3, "disagree": 0}, "on_each_pair's_order": {"agree": 2, "disagree": 1}}, "rev-vdW-DF2 against r²SCAN+rVV10": {"on_each_member's_sign": {"agree": 3, "disagree": 0}, "on_each_pair's_order": {"agree": 2, "disagree": 1}, "mean_difference": -0.12, "mean_absolute_difference_as_percent_of_the_mean_size": 9.2, "mean_absolute_difference_in_changes_between_members_as_percent_of_their_mean_size": 7.6}}}, {"quantity": "energy per atom over the bulk metal, in eV", "methods_and_checks": ["Slab DFT in our DFT code, on the lowest flat and heaped clusters that a search with learned potentials and DFT found. Each semilocal method relaxed those, and any hybrid's or VASP's values are single points. A positive binding is a gain. One that breaks or much stretches a bond of the slab counts as reacted, and is used only where no other was found, or where most clusters react. A cluster is heaped if an atom sits on top of others, or stands over 1.2 Å above one and clearly further from the slab, so an upright one counts. Any other is called flat, and can be tilted, puckered or even three-dimensional. Either may be a saddle. This method missed our own marks against measurements. In r²SCAN+rVV10, dimers' binding on metals had a median error of 47% (0.09 eV; always guessing the measured median gives 34%), too strong in 6 of 14, with the right sign in 10 of 11 changes over 0.1 eV. Lone atoms' binding, nearly all on metals, had a median error of 26% (0.53 eV; always guessing the measured median gives 15%), too strong in 21 of 26, with the right sign in 48 of 62 changes over 0.1 eV. Whether the flat cluster of six is the lower gave the observed wetting in 50 of 59 pairs, and wrongly said 'wets' in 9 and 'does not wet' in 0, while guessing that metals alone are wetted gets 50. No nitride, silica or passivated face was among these. The search can miss a form's lowest cluster, and the slab, its mesh or a sheet's cell can be too small. A search of twice the effort from another seed, on 25 random pairs whose surface mostly stays intact, ended over 0.1 eV lower for 8 of 129 structures and as much higher for 1 (by at most 1.2 eV, or 11% of that one's binding against free atoms). It found 6 forms that the first hadn't, and missed 3. With a denser mesh (and a metal one layer thicker) or a wider sheet, the binding per atom of 12 clusters of four against free atoms moved by at most 0.09 eV (2%). Heaped less flat moved by at most 0.11 eV (10% of its mean size), but for one case whose new search missed the lowest heap, by 2.0 eV."], "members": [{"member": "2 atoms", "note": "A reacted structure lies 2.1 eV lower in r²SCAN+rVV10. Its own record lists doubts.", "r²SCAN+rVV10": 3.51, "PBEsol": 3.12, "rev-vdW-DF2": 3.2}, {"member": "4 atoms", "note": "Its flat form's atoms differ in height by 1.7 Å, so that form isn't a level layer. A reacted structure lies 2.0 eV lower in r²SCAN+rVV10. Its own record lists doubts.", "r²SCAN+rVV10": 2.67, "PBEsol": 2.38, "rev-vdW-DF2": 2.4}, {"member": "5 atoms", "note": "Its own record lists doubts.", "r²SCAN+rVV10": 2.46, "rev-vdW-DF2": 2.19}, {"member": "6 atoms", "note": "A reacted structure lies 1.8 eV lower in r²SCAN+rVV10. Its own record lists doubts.", "r²SCAN+rVV10": 2.31, "PBEsol": 1.98, "rev-vdW-DF2": 2.06}], "agreement": {"margin": 0.04, "all methods": {"on_each_member's_sign": {"agree": 4, "disagree": 0}, "on_each_pair's_order": {"agree": 6, "disagree": 0}}, "rev-vdW-DF2 against r²SCAN+rVV10": {"on_each_member's_sign": {"agree": 4, "disagree": 0}, "on_each_pair's_order": {"agree": 6, "disagree": 0}, "mean_difference": -0.275, "mean_absolute_difference_as_percent_of_the_mean_size": 10.0, "mean_absolute_difference_in_changes_between_members_as_percent_of_their_mean_size": 4.7}, "PBEsol against r²SCAN+rVV10": {"on_each_member's_sign": {"agree": 3, "disagree": 0}, "on_each_pair's_order": {"agree": 3, "disagree": 0}, "mean_difference": -0.337, "mean_absolute_difference_as_percent_of_the_mean_size": 11.9, "mean_absolute_difference_in_changes_between_members_as_percent_of_their_mean_size": 8.3}}}]}